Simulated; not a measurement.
{"material": "Fm-3m Li₂O(111) on P6₃/mmc MoSe₂(0001)", "family": "junctions of semiconductors and insulators", "design": {"substrate": "MoSe2", "film": "Li2O", "fit": 1}, "method": "One abrupt interface between two stoichiometric slabs in vacuum, at 0 K, with the film strained to the substrate. Indices are on the axes of each space group's standard setting. Each crystal was relaxed beforehand in r²SCAN+rVV10 in VASP. The learned potential PET-MAD ranked its faces and endings, and with D3 chose the arrangement, and but for magnetic metals and some other magnets set the film's thinning and inner displacements and each slab's far face, which DFT holds as they are. r²SCAN+rVV10 in our DFT code (PAW, 480 eV, dipole correction) relaxed up to 6 Å on each side of the interface, and the same atoms of each slab alone, for up to three pairs of endings. The values are those of the pair with the highest work of separation less the cost of its two cuts, which is the potential's less what the bare slabs gain in DFT. Band edges are those of the unstrained bulk crystals in HSE06, plus any spin–orbit shift from r²SCAN in VASP, lined up by the atoms' potentials in each slab's middle, and followed to the interface along any field there.", "check_against_measurements": {"summary": "The valence offsets were compared with published measurements on 103 pairs, whatever face was measured, and the conduction offsets on 40, many of them derived from measured gaps. They were 0.91 and 0.93 eV off (root mean square). Half of the valence offsets were within 0.38 eV, but 19 missed by over 1 eV, and the worst by 3.9 eV. Sorted afterwards, those with a face that is said to be made neutral by a partly filled plane, or with a warning of a field, did no better than predicting no change, and those with a gap of over 6 eV were about 1.2 eV off. The work and the dipole are unchecked. About a fifth of the library was added after this comparison: most of its magnets, ordered alloys and semimetals, every crystal of over 24 atoms, and those with Pr, Nd or a noble gas.", "properties": {"valence offset": {"bar": "missed, with a mean error in a change of 0.92 eV, against a bar of 0.35 and 1.76 for predicting no change", "least_change_taken_as_resolved": "0.95 eV"}, "conduction offset": {"bar": "missed, with a mean error in a change of 0.70 eV, against a bar of 0.35 and 1.42 for predicting no change", "least_change_taken_as_resolved": "0.95 eV"}}}, "known_limit": "Our DFT code often warns that a k-mesh, which is shifted off Γ, lacks the crystal's symmetry. For 107 bulk crystals with that warning, the HSE06 gaps were within 0.1 eV of VASP's. Its effect on the slabs is untested.", "warnings": ["Nothing tests how far the two crystals would react in time, or whether this interface could be grown. Other faces, endings or oxygen contents can give very different values."], "substrate": {"formula": "MoSe2", "space_group": "P6_3/mmc", "lattice_lengths_A": [3.31, 3.31, 13.126], "face": "(0001)", "cells_in_the_ending": 1, "outer_planes_before_relaxing": "Se, Mo at 1.7 Å", "on_the_relaxed_bare_face": "each element's outermost atom lies at a depth of 0.0 Å for Se and 1.7 Å for Mo", "hse06_gap_eV": 1.4, "r2scan_rvv10_gap_without_spin_orbit_coupling_eV": 1.0, "spin_orbit_coupling_included": true, "bare_ionisation_energy_eV": 5.4, "bare_electron_affinity_eV": 4.0}, "film": {"formula": "Li2O", "space_group": "Fm-3m", "lattice_lengths_A": [4.565, 4.565, 4.565], "face": "(111)", "cells_in_the_ending": 1, "outer_planes_before_relaxing": "Li, O at 0.7 Å, Li at 1.3 Å, Li at 2.6 Å", "on_the_relaxed_bare_face": "each element's outermost atom lies at a depth of 0.0 Å for Li and 0.6 Å for O", "note": "The lattice lengths are the unstrained crystal's, and the bare levels the strained film's.", "hse06_gap_eV": 6.67, "r2scan_rvv10_gap_without_spin_orbit_coupling_eV": 5.72, "spin_orbit_coupling_included": false, "bare_ionisation_energy_eV": 5.2, "bare_electron_affinity_eV": -1.46}, "fit": "1 cell of Li₂O(111) on 1 of MoSe₂(0001), with [1-10] along [11-20], in 9.5 Å² and 33 atoms; the film is strained by +2.5% and +2.5% in the plane and −1.0% along its normal", "values": {"valence_offset_eV": -0.45, "conduction_offset_eV": 4.81, "work_of_separation_J_per_m2": 0.38, "shortest_distance_across_A": 3.12, "interface_dipole_eV": -0.65, "alignment": "straddling (type I), with the lower conduction edge in MoSe₂ and the higher valence edge in MoSe₂"}, "standard_errors": {}, "definitions": {"valence_offset_eV": "The film's valence edge less the substrate's.", "conduction_offset_eV": "The film's conduction edge less the substrate's.", "work_of_separation_J_per_m2": "The energy to part the interface into two relaxed slabs, with the film still strained.", "shortest_distance_across_A": "The shortest distance between an atom of the substrate and one of the film.", "interface_dipole_eV": "How far joining raises the film's levels against the substrate's, from where a common vacuum level puts them."}, "search": ["the learned potential PET-MAD, with D3's dispersion, relaxed 32 placings, and has a work of separation of 0.66 J/m² for this one", "MoSe₂ ends, before relaxing and in one cell of its face, in Se, Mo at 1.7 Å", "Li₂O ends, before relaxing and in one cell of its face, in Li, O at 0.7 Å, Li at 1.3 Å, Li at 2.6 Å"], "other_endings": [], "bonding": "shortest distance across 3.12 Å (Li–Se, the film's atom first); contacts within 1.17 times their covalent radii and 0.7 Å of both atoms' shortest: none", "structure": {"cell_A": [[3.31, 0.0, 0.0], [-1.655, 2.867, 0.0], [0.0, 0.0, 56.0]], "symbols": "Se Mo Se Se Mo Se Se Mo Se Se Mo Se Li O Li Li O Li Li O Li Li O Li Li O Li Li O Li Li O Li", "substrate_atoms": 12, "positions_from_the_learned_potential_A": [[1.66, 0.96, 6.85], [0.0, 1.91, 8.51], [1.66, 0.95, 10.16], [0.0, 1.91, 13.44], [1.66, 0.96, 15.1], [0.0, 1.91, 16.76], [1.66, 0.96, 20.01], [0.0, 1.91, 21.66], [1.66, 0.96, 23.32], [-0.04, 1.93, 26.62], [1.62, 0.98, 28.27], [-0.04, 1.93, 29.92], [-0.05, 1.93, 49.15], [3.26, 0.02, 48.54], [1.61, 0.97, 47.89], [3.26, 0.02, 46.59], [1.61, 0.97, 45.95], [-0.05, 1.93, 45.3], [1.6, 0.97, 44.01], [-0.05, 1.93, 43.36], [3.26, 0.02, 42.71], [-0.05, 1.93, 41.4], [3.26, 0.02, 40.75], [1.6, 0.97, 40.1], [3.26, 0.02, 38.79], [1.6, 0.97, 38.14], [-0.05, 1.93, 37.49], [1.6, 0.97, 36.19], [-0.05, 1.93, 35.56], [3.26, 0.01, 34.91], [-0.05, 1.93, 33.6], [3.26, 0.01, 32.99], [1.6, 0.97, 32.34]], "relaxed_positions_A": [[1.66, 0.96, 6.85], [0.0, 1.91, 8.51], [1.66, 0.95, 10.16], [0.0, 1.91, 13.44], [1.66, 0.96, 15.1], [0.0, 1.91, 16.76], [1.66, 0.96, 20.01], [0.0, 1.91, 21.66], [1.66, 0.96, 23.32], [-0.02, 1.92, 26.55], [1.63, 0.97, 28.21], [-0.03, 1.92, 29.87], [-0.04, 1.92, 49.18], [3.27, 0.01, 48.57], [1.61, 0.97, 47.92], [3.26, 0.01, 46.62], [1.61, 0.97, 45.98], [-0.04, 1.92, 45.34], [1.61, 0.97, 44.04], [-0.05, 1.93, 43.39], [3.26, 0.01, 42.74], [-0.05, 1.93, 41.43], [3.26, 0.01, 40.78], [1.61, 0.97, 40.13], [3.26, 0.01, 38.83], [1.61, 0.97, 38.17], [-0.05, 1.93, 37.52], [1.61, 0.97, 36.22], [-0.05, 1.93, 35.58], [3.26, 0.01, 34.93], [-0.04, 1.93, 33.61], [3.27, 0.01, 32.97], [1.61, 0.97, 32.34]], "largest_force_eV_per_A": 0.04}, "run_times": ["structure search with the learned potential PET-MAD and D3 (33 atoms): 137 s on 16 vCPUs (Intel Xeon).", "r²SCAN+rVV10 potentials and edges of a bulk crystal in our DFT code, 2 runs (3 to 6 atoms): 4 to 5 s each on 16 vCPUs (AMD EPYC).", "HSE06 band edges of a bulk crystal in our DFT code, 2 runs (3 to 6 atoms): 4 to 9 s each on 16 vCPUs (AMD EPYC).", "r²SCAN+rVV10 relaxation of a slab in our DFT code, 3 runs (12 to 33 atoms): 28 to 68 s each on 16 vCPUs (AMD EPYC).", "r²SCAN+rVV10 single point of a slab in our DFT code, 3 runs (12 to 33 atoms): 12 to 49 s each on 16 vCPUs (AMD EPYC, Intel Xeon)."]}